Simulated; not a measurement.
{"series": "Adsorption of pyridine on monoclinic HfO₂(-111)", "what_changes": "how the surface is ended", "about": "These values are gathered from the members' own records, and the series may have further members that aren't given here. A pair of members is compared in the methods that have both. The methods disagree on it if two put it in opposite orders, each by more than any stated margin, and it's otherwise too close to tell if one is within that margin. Signs are counted likewise. A percentage is null where the mean size is within the margin. Agreement between methods doesn't show that they're right.", "quantities": [{"quantity": "adsorption energy, in eV", "methods_and_checks": ["Plane-wave PAW DFT, with one adsorbate in a periodic slab's cell. A learned potential proposed the poses, r²SCAN+rVV10 relaxed the best, and the other functionals took its lowest structure, which they relaxed again on metals and left as it was elsewhere, so another form may be lower in them. Each value is for the lowest structure found in which the adsorbate stays whole, counted from the clean slab and the free adsorbate, and is negative for binding. A member that reacted in every start, or in effect in its lowest structure, is missing. Reactions weren't searched for and no barrier was calculated, so a member with no remark on a lower product may be only metastable too. Members can also differ in their cell, as each one's coverage shows, and unlike surfaces in their slab's thickness and in how fully they're ended."], "members": [{"member": "bare monoclinic HfO₂(-111)", "note": "0.8 per nm²; N bonded to the surface's Hf at 2.37 Å", "r²SCAN+rVV10": -1.52, "rev-vdW-DF2": -1.34, "RPBE-D3": -1.29, "HSE06-D3": -1.56, "ωB97M-V": -1.55}, {"member": "chlorinated monoclinic HfO₂(-111), with 2.3 terminal Cl and 6.9 bridging Cl per nm²", "note": "0.8 per nm²; no bond to the surface; its class is unchecked against measurements", "r²SCAN+rVV10": -0.47, "rev-vdW-DF2": -0.42, "RPBE-D3": -0.44, "HSE06-D3": -0.55, "ωB97M-V": -0.53}, {"member": "fluorinated monoclinic HfO₂(-111), with 18.3 F per nm²", "note": "0.8 per nm²; N bonded to the surface's Hf at 2.40 Å, with 1 Hf–F bond of the slab opened; counted from a metastable form of the clean slab; its class is unchecked against measurements", "r²SCAN+rVV10": -1.45, "rev-vdW-DF2": -1.21, "RPBE-D3": -1.06, "HSE06-D3": -1.49, "ωB97M-V": -1.45}, {"member": "hydroxylated monoclinic HfO₂(-111), with 2.3 terminal OH and 2.3 bridging OH per nm²", "note": "0.8 per nm²; N bonded to the surface's Hf at 2.41 Å; its class is unchecked against measurements", "r²SCAN+rVV10": -1.47, "rev-vdW-DF2": -1.29, "RPBE-D3": -1.24, "HSE06-D3": -1.5, "ωB97M-V": -1.5}, {"member": "hydroxylated monoclinic HfO₂(-111), with 2.3 terminal OH, 2.3 bridging OH and 2.3 H₂O per nm²", "note": "0.8 per nm²; N bonded to the surface's Hf at 2.48 Å; its class is unchecked against measurements", "r²SCAN+rVV10": -1.25, "rev-vdW-DF2": -1.08, "RPBE-D3": -1.03, "HSE06-D3": -1.27, "ωB97M-V": -1.28}], "agreement": {"margin": 0.05, "all methods": {"on_each_member's_sign": {"agree": 5, "disagree": 0}, "on_each_pair's_order": {"agree": 7, "disagree": 0, "too_close_to_tell": 3}}, "rev-vdW-DF2 against r²SCAN+rVV10": {"on_each_member's_sign": {"agree": 5, "disagree": 0}, "on_each_pair's_order": {"agree": 8, "disagree": 0, "too_close_to_tell": 2}, "mean_difference": 0.164, "mean_absolute_difference_as_percent_of_the_mean_size": 13.3, "mean_absolute_difference_in_changes_between_members_as_percent_of_their_mean_size": 16.8}, "RPBE-D3 against r²SCAN+rVV10": {"on_each_member's_sign": {"agree": 5, "disagree": 0}, "on_each_pair's_order": {"agree": 7, "disagree": 0, "too_close_to_tell": 3}, "mean_difference": 0.22, "mean_absolute_difference_as_percent_of_the_mean_size": 17.9, "mean_absolute_difference_in_changes_between_members_as_percent_of_their_mean_size": 31.5}, "HSE06-D3 against r²SCAN+rVV10": {"on_each_member's_sign": {"agree": 5, "disagree": 0}, "on_each_pair's_order": {"agree": 8, "disagree": 0, "too_close_to_tell": 2}, "mean_difference": -0.042, "mean_absolute_difference_as_percent_of_the_mean_size": 3.4, "mean_absolute_difference_in_changes_between_members_as_percent_of_their_mean_size": 5.6}, "ωB97M-V against r²SCAN+rVV10": {"on_each_member's_sign": {"agree": 5, "disagree": 0}, "on_each_pair's_order": {"agree": 8, "disagree": 0, "too_close_to_tell": 2}, "mean_difference": -0.03, "mean_absolute_difference_as_percent_of_the_mean_size": 2.4, "mean_absolute_difference_in_changes_between_members_as_percent_of_their_mean_size": 5.2}}}]}